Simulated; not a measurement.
{"film": "amorphous In–Ga oxide (In:Ga = 3:1)", "defect": "two H in an oxygen vacancy", "series": "Pairs of H in oxygen vacancies in amorphous In–Ga oxide (In:Ga = 3:1), from site to site", "method": "Plane-wave PAW DFT in our DFT code, at the one k-point (¼, ¼, ¼) and at the film's own fixed lattice. r²SCAN found the structures, with the middle of a smooth cutoff at 330 eV in the searches and then at 540 eV. HSE06, DD-PBE0 and HISS are single points at those structures, at 510 eV. DD-PBE0 has 1/ε∞ = 0.255 of exact exchange, by the film's calculated ε∞, and HISS is a double range-separated hybrid. An even number of electrons was relaxed without spin, and then tested for a lower magnetic state in r²SCAN, but in the hybrids only at saddles with a narrow gap. \"HSE06, relaxed\" is no single point, but has each structure converged again in HSE06. At each charge DFT relaxed starting structures about the site, and for a full shell that stayed there a learned potential proposed more. The lowest form at the site was taken, which needn't be the lowest in the cell. Where hops were searched, it then settled, step by step, into any lower minimum that it reaches with its electrons kept, either over less than 0.2 eV or, if that minimum is no hop away, by a way no higher than its lowest hop. Values are for the settled form unless they say otherwise. At charge 0 only forms with both H on metals were searched, and others may lie lower. At +2, which was searched less widely, the pair is H₂, or one H on metal with a hydroxyl near it. A hop moves an O or H by over 1.5 Å to another site, or changes what an H is bonded to. It keeps any trapped electrons at every minimum and saddle on its way, and in r²SCAN has a barrier back of at least 0.15 eV. Its barrier is r²SCAN's highest saddle over the start, with no zero-point energy or correction for images. Where it has several, those within 0.1 eV of that one were tested too, and some lower ones, as where its prefactor is large. Its rate adds the waiting time over any of them that lengthens the wait by a quarter or more in some method. An untested one may still be the slowest. A rate is along that one way, and counts no time in any minimum but the start. A hop's end may fall further. A single hop may be undone, so these aren't the activation energies of diffusion. Climbing-image nudged elastic bands (NEBs) ran towards the likeliest neighbouring minima. A saddle was sought at each hump, and any that converged was relaxed down both sides, until saddles, or NEBs with no hump, joined the two ends, or a few rounds had run. The lowest hops found are given, with each sort of end in turn. Rates are from harmonic transition-state theory with quantum modes and no thermal expansion, times Skodje and Truhlar's tunnelling factor for a parabolic barrier. A prefactor is one saddle's rate divided by exp(−barrier/kT), so it includes the zero-point energy, which the barrier leaves out. Every method's rate has r²SCAN's prefactor, in which any other mode within 15 cm⁻¹ of zero counts as 15. The modes are the whole cell's, at the lower cutoff. Structures and charges are r²SCAN's. In, Ga and Zn count as bonded to O within 2.65, 2.35 and 2.5 Å, and to H within 2.45, 2.2 and 2.25. A bond to O is broken or made if it passes that by 0.15 Å on both sides. Coordinates are in Å from the O, the vacant site, the H or the middle of two H.", "film's_making": "The film is modelled by 8 cubic, periodic and stoichiometric cells of 180 atoms, with no surface and no hydrogen of their own. A learned potential cooled each from a melt, at 10 K/ps from 1,900 to 700 K, at no pressure. r²SCAN relaxed the cells to zero pressure, though a cube keeps a shear stress of about 1 GPa, and aged them: it put a vacancy (neutral, and +2) or a proton at each O, or a hydride beside each metal atom, relaxed, undid that and relaxed again, and kept any form that was over 0.04 eV lower with no O–O or metal–metal bond. A wider search can still find lower ones. A sputtered or ALD film isn't made so, and its structure may differ.", "known_errors": "At 34 sites r²SCAN's search was repeated with twice the effort and another seed. Of their 50 lowest barriers, 37 stayed within 0.05 eV. The rest moved by a median of 24%, and three several-fold, mostly as the defect began in another form. At the full cutoff and with opposite finite differences, 12 hops' r²SCAN prefactors moved by 0.08 of a decade (root mean square; 20%), but the harmonic approximation itself wasn't tested. Converged again in cells eight times as large, in r²SCAN at the lower cutoff, 61 barriers moved by 0.10 eV (root mean square; 12% of their mean), and most where the defect rearranges the film widely. Nine more had saddles whose filled level lay over r²SCAN's conduction edge or within 0.3 eV of it, and at least four of those ionised. Even with their electrons kept at the defect, the nine fell by 25% on average (17% in HSE06 at those structures), and two by over 75%. At the same structures, 31 r²SCAN barriers differed in VASP by 0.05 eV (root mean square; 6%). Against the RPA at the same structures, 36 barriers of defects with H were on average 12% lower in r²SCAN, and 7 to 8% in HSE06 and DD-PBE0, while HISS's scattered by 12%. For 24 of bare vacancies, the root mean square difference was 5% in HSE06 and DD-PBE0, 10% in r²SCAN and 14% in HISS.", "lab_check": "We found no measured barrier or rate that is known to be this defect's, so these values are unchecked. Models of films' anneals and transistors' drift that were built on like calculations have missed their tests against measurements.", "cell": {"atoms": "In54 Ga18 O108", "side_Å": 13.21, "film's_density_g/cm³": 6.51}, "site": "cell 5, site 89 (In4), an O that was chosen at random, apart from its cell's others", "charges": [{"charge": "0", "start": {"vacant_O_site_in_the_perfect_film": {"its_metals_(and_how_many_O_each_has)": "In at 2.15 Å (5 O), In at 2.16 Å (6 O), In at 2.17 Å (6 O), In at 2.21 Å (6 O)", "Bader_charge_e": -1.3, "electron's_potential_energy_over_the_mean_at_O_eV": -0.45}, "hydrogen_is": "two H on metals", "hydrogen": [{"nearest_O_Å": 2.596, "its_metals": "In at 1.81 Å (5 O), In at 1.92 Å (5 O)", "other_H_Å": 2.055, "Bader_charge_e": -0.45}, {"nearest_O_Å": 2.563, "its_metals": "In at 1.84 Å (4 O), In at 1.93 Å (5 O)", "other_H_Å": 2.055, "Bader_charge_e": -0.45}]}, "search": "31 relaxations at neighbouring places, 20 NEBs and 28 saddles", "ionising": "It can give electrons to the conduction band, as it becomes one H on metal and a hydroxyl. In r²SCAN the lowest such way found has its top 1.28 eV over the start. That is only an upper bound, and has no rate, since the band lies well over its true edge at this k-point.", "hops": [{"hop": "H moves among the metals", "saddles_on_the_way": 1, "H_moves_Å": [0.84, 2.49], "film's_change": {"furthest_move": "O by 0.93 Å", "move_over_0.5_Å": "1 O", "bonds_broken": "1 In–O", "bonds_made": "1 In–O"}, "saddle": {"its_unstable_mode_moves_most": "H", "hydrogen": [{"nearest_O_Å": 2.649, "its_metals": "In at 1.96 Å (5 O), In at 2.06 Å (5 O), In at 2.45 Å (5 O)", "other_H_Å": 2.448, "Bader_charge_e": -0.51}, {"nearest_O_Å": 2.234, "its_metals": "In at 1.76 Å (4 O), In at 2.02 Å (4 O)", "other_H_Å": 2.448, "Bader_charge_e": -0.41}], "atoms_within_3.5_Å_of_the_moving_H_xyz": "H 0.00 0.00 0.00; In -0.25 -1.74 0.05; In 1.85 0.80 0.12; O 0.52 1.65 -1.42; H -1.41 -0.40 1.96; O 1.54 -1.55 1.33; O 0.78 1.92 1.51; O -1.25 -1.44 -1.84; In -0.90 0.47 -2.69; O -2.17 1.52 -1.10; In -0.40 0.95 2.95; In -0.76 3.11 -0.53; In -3.12 0.78 0.67; O 1.69 -0.80 -2.89; O 0.99 -3.16 -1.03", "imaginary_wavenumber_cm⁻¹": 129}, "end": {"hydrogen_is": "two H on metals", "hydrogen": [{"nearest_O_Å": 2.661, "its_metals": "In at 2.04 Å (5 O), In at 2.31 Å (4 O), In at 2.35 Å (5 O), In at 2.42 Å (5 O)", "other_H_Å": 3.156, "Bader_charge_e": -0.53}, {"nearest_O_Å": 2.449, "its_metals": "In at 1.81 Å (4 O), In at 1.83 Å (4 O)", "other_H_Å": 3.156, "Bader_charge_e": -0.42}]}, "end_over_the_start_eV": {"r²SCAN": 0.23, "HSE06": 0.21, "DD-PBE0": 0.21, "HISS": 0.18, "HSE06, relaxed": 0.2}, "barrier_eV": {"r²SCAN": 0.41, "HSE06": 0.4, "DD-PBE0": 0.41, "HISS": 0.43, "HSE06, relaxed": 0.4}, "barrier's_range_across_methods": {"eV": 0.04, "percent_of_their_mean": 9}, "zero-point_change_eV": -0.04, "rates": {"100 °C": {"prefactor_THz": 33.0, "log10_of_the_rate_per_second": {"r²SCAN": 7.9, "HSE06": 8.0, "DD-PBE0": 8.0, "HISS": 7.7, "HSE06, relaxed": 8.2}, "range_in_decades": 0.5, "H's_rate_over_D's": 1.2}, "250 °C": {"prefactor_THz": 27.0, "log10_of_the_rate_per_second": {"r²SCAN": 9.5, "HSE06": 9.5, "DD-PBE0": 9.5, "HISS": 9.3, "HSE06, relaxed": 9.6}, "range_in_decades": 0.4, "H's_rate_over_D's": 1.1}, "400 °C": {"prefactor_THz": 25.0, "log10_of_the_rate_per_second": {"r²SCAN": 10.3, "HSE06": 10.4, "DD-PBE0": 10.4, "HISS": 10.2, "HSE06, relaxed": 10.4}, "range_in_decades": 0.3, "H's_rate_over_D's": 1.1}}}, {"hop": "from two H on metals to H₂", "saddles_on_the_way": 1, "H_moves_Å": [2.03, 1.06], "film's_change": {"furthest_move": "In by 0.75 Å", "move_over_0.5_Å": "1 In", "bonds_broken": "1 In–O", "bonds_made": "1 In–O"}, "saddle": {"its_unstable_mode_moves_most": "H", "hydrogen": [{"nearest_O_Å": 2.748, "its_metals": "In at 2.10 Å (5 O), In at 2.35 Å (4 O), In at 2.40 Å (5 O)", "other_H_Å": 0.927, "Bader_charge_e": -0.1}, {"nearest_O_Å": 2.577, "its_metals": "In at 1.91 Å (4 O), In at 2.42 Å (5 O)", "other_H_Å": 0.927, "Bader_charge_e": -0.25}], "atoms_within_3.5_Å_of_the_moving_H_xyz": "H 0.00 0.00 0.00; H 0.13 0.03 -0.92; In 0.75 1.08 1.64; In 0.91 -1.65 -1.40; In -2.03 1.08 -0.67; In -1.26 -1.19 1.88; O -1.07 2.41 0.77; O 0.18 -2.83 0.04; O 1.90 2.14 0.13; O 2.69 -0.97 -0.39; O -2.86 0.24 1.23; O -1.02 1.75 -2.45; O -2.78 -0.51 -1.73; O -0.06 -1.24 -3.20; In 3.10 1.03 -1.16; O -0.92 0.66 3.31", "imaginary_wavenumber_cm⁻¹": 528}, "end": {"hydrogen_is": "H₂", "hydrogen": [{"nearest_O_Å": 2.542, "its_metals": "In at 2.19 Å (4 O)", "other_H_Å": 0.763, "Bader_charge_e": -0.16}, {"nearest_O_Å": 1.906, "its_metals": "In at 2.36 Å (4 O)", "other_H_Å": 0.763, "Bader_charge_e": 0.07}], "trapped_electrons": {"of_the_highest_filled_level": "In with 4 O has 19% (and gains 0.69 e), In with 5 O has 10% (and gains 0.33 e)", "closest_of_those_metals": "In–In at 2.96 Å, against 3.27 in the perfect film"}}, "end_over_the_start_eV": {"r²SCAN": 0.86, "HSE06": 0.82, "DD-PBE0": 0.84, "HISS": 1.01, "HSE06, relaxed": 0.81}, "barrier_eV": {"r²SCAN": 1.27, "HSE06": 1.37, "DD-PBE0": 1.4, "HISS": 1.64, "HSE06, relaxed": 1.35}, "barrier's_range_across_methods": {"eV": 0.37, "percent_of_their_mean": 26}, "zero-point_change_eV": -0.09, "rates": {"100 °C": {"prefactor_THz": 1300.0, "log10_of_the_rate_per_second": {"HSE06": -3.4, "DD-PBE0": -3.8, "HISS": -7.1, "HSE06, relaxed": -3.2}, "range_in_decades": 3.9, "H's_rate_over_D's": 1.8}, "250 °C": {"prefactor_THz": 810.0, "log10_of_the_rate_per_second": {"HSE06": 1.7, "DD-PBE0": 1.5, "HISS": -0.9, "HSE06, relaxed": 1.9}, "range_in_decades": 2.8, "H's_rate_over_D's": 1.6}, "400 °C": {"prefactor_THz": 670.0, "log10_of_the_rate_per_second": {"HSE06": 4.6, "DD-PBE0": 4.4, "HISS": 2.5, "HSE06, relaxed": 4.7}, "range_in_decades": 2.1, "H's_rate_over_D's": 1.5}}, "notes": ["At the saddle, in r²SCAN, the highest filled level lies over the conduction edge or within 0.3 eV of it, so in a larger cell the band may take its electrons.", "At the end, in r²SCAN, the highest filled level lies over the conduction edge or within 0.3 eV of it, so in a larger cell the band may take its electrons."]}, {"hop": "from two H on metals to H₂", "saddles_on_the_way": 1, "H_moves_Å": [1.06, 2.07], "film's_change": {"furthest_move": "In by 0.32 Å"}, "saddle": {"its_unstable_mode_moves_most": "H", "hydrogen": [{"nearest_O_Å": 2.44, "its_metals": "In at 1.94 Å (5 O), In at 2.18 Å (5 O)", "other_H_Å": 0.897, "Bader_charge_e": -0.25}, {"nearest_O_Å": 2.692, "its_metals": "In at 2.13 Å (4 O), In at 2.27 Å (5 O), In at 2.30 Å (5 O)", "other_H_Å": 0.897, "Bader_charge_e": -0.07}], "atoms_within_3.5_Å_of_the_moving_H_xyz": "H 0.00 0.00 0.00; H 0.32 -0.18 0.82; In 0.77 -1.12 -1.64; In -1.58 1.07 -1.22; In 0.90 1.57 1.42; In -1.40 -1.05 1.84; O 0.29 -2.65 -0.39; O -0.87 2.55 0.50; O 2.71 -0.64 -0.65; O -2.76 0.36 0.99; O -0.70 0.90 2.91; O 2.08 2.41 -0.10; O 0.34 -1.97 2.48; O -2.30 -2.43 0.37; O 2.59 0.40 2.17", "imaginary_wavenumber_cm⁻¹": 515}, "end": {"hydrogen_is": "H₂", "hydrogen": [{"nearest_O_Å": 1.939, "its_metals": "In at 2.27 Å (5 O), In at 2.44 Å (5 O)", "other_H_Å": 0.761, "Bader_charge_e": 0.09}, {"nearest_O_Å": 2.501, "its_metals": "In at 2.13 Å (5 O), In at 2.29 Å (4 O)", "other_H_Å": 0.761, "Bader_charge_e": -0.17}], "trapped_electrons": {"of_the_highest_filled_level": "In with 5 O has 19% (and gains 0.61 e), In with 4 O has 14% (and gains 0.47 e)", "closest_of_those_metals": "In–In at 3.11 Å, against 3.64 in the perfect film"}}, "end_over_the_start_eV": {"r²SCAN": 1.14, "HSE06": 1.16, "DD-PBE0": 1.18, "HISS": 1.37, "HSE06, relaxed": 1.15}, "barrier_eV": {"r²SCAN": 1.4, "HSE06": 1.48, "DD-PBE0": 1.5, "HISS": 1.7, "HSE06, relaxed": 1.47}, "barrier's_range_across_methods": {"eV": 0.29, "percent_of_their_mean": 19}, "zero-point_change_eV": -0.05, "rates": {"100 °C": {"prefactor_THz": 70.0, "log10_of_the_rate_per_second": {"HSE06": -6.1, "DD-PBE0": -6.4, "HISS": -9.1, "HSE06, relaxed": -6.0}, "range_in_decades": 3.1, "H's_rate_over_D's": 1.5}, "250 °C": {"prefactor_THz": 57.0, "log10_of_the_rate_per_second": {"HSE06": -0.5, "DD-PBE0": -0.7, "HISS": -2.6, "HSE06, relaxed": -0.4}, "range_in_decades": 2.2, "H's_rate_over_D's": 1.4}, "400 °C": {"prefactor_THz": 53.0, "log10_of_the_rate_per_second": {"HSE06": 2.7, "DD-PBE0": 2.5, "HISS": 1.0, "HSE06, relaxed": 2.7}, "range_in_decades": 1.7, "H's_rate_over_D's": 1.3}}, "notes": ["At the saddle, in r²SCAN, the highest filled level lies over the conduction edge or within 0.3 eV of it, so in a larger cell the band may take its electrons.", "At the end, in r²SCAN, the highest filled level lies over the conduction edge or within 0.3 eV of it, so in a larger cell the band may take its electrons."]}]}], "note_on_the_runs": "A run of rough relaxations has up to four, with the time of all and the steps of the longest.", "run_times": ["rough r²SCAN relaxations of a search, in our DFT code, 8 runs (181 atoms): 361 to 896 s each on 8 vCPUs (AMD EPYC).", "rough r²SCAN bands, with their saddles and descents, in our DFT code, 20 runs (181 atoms): 218 to 3,863 s each on 8 vCPUs (AMD EPYC).", "r²SCAN saddle search and single point, in our DFT code, 4 runs (181 atoms): 219 to 391 s each on 8 vCPUs (AMD EPYC).", "single points in HSE06, DD-PBE0, HISS, with the search for lower states, in our DFT code, 6 runs (181 atoms): 39 to 105 s each on one H200.", "HSE06 saddle search and single point, in our DFT code, 3 runs (181 atoms): 29 to 33 s each on one H200.", "r²SCAN relaxation and single point, in our DFT code, 3 runs (181 atoms): 169 to 245 s each on 8 vCPUs (AMD EPYC).", "HSE06 relaxation and single point, in our DFT code, 3 runs (181 atoms): 21 to 30 s each on one H200.", "the whole cell's rough r²SCAN force constants, by finite differences, in our DFT code, 4 runs (181 atoms): 174 to 220 s each on one H200."]}